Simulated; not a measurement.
{"formula": "Hf2Ni5Ir", "space_group": "Pbam", "property": "plasma frequency and Fermi velocity", "method": {"name": "r²SCAN", "program": "The DFT code and BoltzTraP2 26.3.1", "known_error": "In our tests on 28 metals, its plasma frequencies missed the measured ones by 13% in the median and were mostly too high, most of all in the magnets Fe and FeSn, at 1.7 and 2.6 times the measured."}, "notes": ["BoltzTraP2 interpolated the bands from 16928 irreducible k-points. The sums over the Fermi surface are at 300 K, without spin–orbit coupling. The plasma frequency is Drude's, unscreened. All electrons are taken to have one mean free path λ, which isn't calculated. Correlations that make electrons heavier are left out.", "These are the figures of the magnetic order that is given, and can change much with that order."], "caution": "The crystal's structure or ground state is in some doubt; see the notes after the results.", "values": {"plasma_frequency_eV": 3.07, "rms_fermi_velocity_1e5_m_per_s": 2.97, "resistivity_times_mean_free_path_1e-16_ohm_m2": 19.3, "lowest_plasma_frequency_eV": 2.75, "highest_plasma_frequency_eV": 3.31, "resistivity_times_mean_free_path_along_best_axis_1e-16_ohm_m2": 16.2, "resistivity_times_mean_free_path_along_worst_axis_1e-16_ohm_m2": 24.8, "spin_polarisation_of_current_percent": 0}, "structure": {"cell": {"a": 5.297, "b": 10.582, "c": 3.746}, "sites": [["Hf", "4g", 0.2542, 0.373, 0], ["Ni", "2b", 0, 0, 0.5], ["Ni", "4g", 0.2475, 0.1269, 0], ["Ni", "4h", 0.0001, 0.7514, 0.5], ["Ir", "2d", 0, 0.5, 0.5]], "relaxed_in": "r²SCAN", "starting_structure": "a guess, made by putting other elements into another crystal's structure, and relaxing or resizing it with learned potentials"}, "ground_state": {"method": "r²SCAN", "program": "dft", "energy_above_hull_meV_per_atom": 9, "magnetic_order": "ferromagnetic", "kind_of_order_is_decided_in_this_method": false}, "notes_on_the_results": {"notes": ["The plasma frequency is 3.31 eV along a, 3.12 along c and 2.75 along b, with a root mean square of 3.07.", "The resistivity times λ is 16.2 × 10⁻¹⁶ Ω m² along a, 18.7 along c and 24.8 along b, with a harmonic mean of 19.3.", "The mean plasma frequency is 2.17 eV for the majority spin and 2.17 eV for the minority spin, which add in squares. In these sums the two spins have 0.23 and 0.31 states per eV and atom, with root-mean-square velocities of 3.23 and 2.76 × 10⁵ m/s. With one relaxation time, the current's spin polarisation is 0%.", "The remaining notes are on the crystal's structure and ground state.", "The magnetic order is undecided, since no order with opposed spins was tried. DFT often gives a metal weak moments that the real one lacks, so this one's may not be real."]}, "run_times": {"this_property": ["r²SCAN single point with band energies, 100 runs (16 atoms, 420 k-points, spin-polarised): from 49 s (bands at 285 k-points) to 4.8 min (bands at 331 k-points) on 16 vCPUs, summing to 3.1 h.", "BoltzTraP2, band interpolation and Boltzmann transport, 5 runs (16 atoms, 18 bands): from 8 s (80 irreducible k-points) to 77 s (3,042 irreducible k-points) on 4 vCPUs (AMD EPYC), summing to 1.9 min.", "BoltzTraP2, band interpolation and Boltzmann transport, 2 runs (16 atoms, 18 bands): 4.3 min (8,262 irreducible k-points) and 18 min (16,928 irreducible k-points) on 32 vCPUs (AMD EPYC).", "Together these used 62 vCPU-hours."]}}